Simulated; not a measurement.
{"formula": "Ba2Ti7O16", "space_group": "R-3", "property": "phonon spectrum", "method": {"name": "harmonic phonons by finite displacements in r²SCAN", "program": "Our DFT code for the forces and phonopy 4.13 for the interpolation, with our own scripts for the force constants and sums", "known_error": "In our tests of r²SCAN, 11 of 136 crystals with a measured structure had an imaginary mode, and in 7 crystals whose lowest mode was at 20i to 73i cm⁻¹, VASP's lay within 9 cm⁻¹ of it."}, "notes": ["The force constants are from frozen waves at 4 distinct wavevectors, on a superlattice that is at least 12 Å across.", "The LO–TO splitting is from Born charges and ε∞ found by perturbation theory in our DFT code with r²SCAN.", "The zone's boundary is listed only where a wave doubles the cell.", "The dispersion's lines are in the reciprocal axes of the conventional cell, and run from Γ up to the wave that doubles the primitive cell. A point with * is interpolated, which is least sure for the lowest branches, and can make a real mode imaginary. At ζ = 0 the longitudinal modes have their shift for that direction.", "A negative frequency is an imaginary one.", "Wavevectors q are in the reciprocal axes of the conventional cell.", "The remaining notes are on the crystal's structure and ground state.", "The gap in r²SCAN is typically 20 to 30% too narrow, by our tests."], "caution": "Some of these results are doubtful; see the notes after them.", "structure": {"cell": {"a": 6.168, "c": 25.366}, "sites": [["Ba", "6c", 0, 0, 0.3337], ["Ti", "3a", 0, 0, 0], ["Ti", "18f", 0.0021, 0.3681, 0.8818], ["O", "6c", 0, 0, 0.2301], ["O", "6c", 0, 0, 0.436], ["O", "18f", 0.0057, 0.2589, 0.9526], ["O", "18f", 0.0161, 0.2803, 0.138]], "relaxed_in": "r²SCAN", "starting_structure": "a guess, made by putting other elements into a known structure and scaling its cell"}, "values": {"has_imaginary_modes": true, "most_imaginary_frequency_cm-1": -57, "most_imaginary_at": "Γ", "highest_frequency_cm-1": 778, "optical_frequencies_at_gamma_cm-1": [-57, 90, 90, 117, 117, 120, 138, 138, 159, 159, 171, 178, 181, 181, 200, 200, 204, 234, 234, 259, 259, 261, 276, 276, 276, 292, 315, 315, 319, 329, 331, 331, 333, 333, 341, 352, 362, 366, 366, 389, 389, 402, 402, 410, 410, 420, 437, 450, 462, 467, 467, 468, 468, 478, 488, 488, 498, 498, 516, 522, 549, 574, 574, 578, 578, 598, 661, 687, 687, 723, 723, 763], "frequencies_at_zone_boundary_cm-1": {"q = (1/2, 0, 1/2)": [-22, 55, 74, 99, 103, 109, 112, 119, 122, 127, 134, 138, 152, 153, 176, 198, 201, 220, 229, 232, 236, 256, 256, 263, 270, 272, 278, 282, 291, 295, 300, 313, 317, 323, 338, 339, 347, 358, 359, 364, 369, 373, 386, 397, 399, 401, 406, 410, 417, 435, 446, 448, 456, 474, 480, 488, 491, 496, 502, 508, 536, 539, 548, 555, 563, 584, 596, 620, 662, 681, 687, 695, 708, 725, 745], "q = (0, 1/2, 1)": [20, 57, 76, 102, 103, 107, 111, 116, 125, 126, 134, 138, 151, 162, 166, 181, 218, 225, 229, 234, 242, 251, 254, 259, 270, 276, 277, 291, 294, 296, 304, 310, 313, 330, 331, 338, 344, 353, 356, 364, 373, 376, 377, 386, 397, 399, 402, 414, 424, 430, 435, 455, 467, 477, 479, 488, 491, 499, 504, 516, 526, 538, 544, 557, 561, 582, 600, 624, 666, 683, 688, 695, 718, 718, 741], "q = (0, 0, 3/2)": [48, 48, 91, 91, 92, 92, 108, 116, 134, 134, 151, 159, 159, 159, 183, 183, 183, 194, 194, 223, 234, 234, 251, 280, 280, 287, 287, 294, 306, 306, 310, 323, 327, 327, 328, 328, 328, 355, 359, 375, 375, 376, 376, 406, 406, 420, 432, 433, 433, 452, 458, 458, 468, 468, 472, 484, 484, 489, 489, 497, 514, 519, 525, 575, 575, 578, 578, 598, 675, 687, 687, 719, 723, 723, 778]}, "dispersion_cm-1": {"(ζ, 0, 0)": {"ζ = 0": [-57, 0, 0, 0, 90, 116, 117, 120, 138, 138, 141, 159, 159, 171, 178, 181, 181, 200, 204, 218, 234, 234, 259, 261, 269, 276, 276, 292, 315, 315, 319, 329, 329, 331, 333, 333, 341, 352, 362, 363, 366, 389, 389, 402, 402, 408, 410, 420, 437, 450, 453, 462, 467, 468, 468, 478, 488, 488, 493, 498, 516, 522, 549, 557, 574, 574, 578, 598, 661, 670, 687, 707, 723, 723, 763], "ζ = 3/4*": [44, 63, 82, 88, 90, 107, 111, 118, 118, 130, 138, 148, 156, 165, 178, 186, 194, 204, 219, 233, 235, 238, 253, 259, 270, 279, 285, 291, 294, 308, 311, 315, 318, 322, 330, 336, 346, 350, 356, 358, 369, 384, 389, 396, 404, 409, 414, 421, 428, 441, 449, 453, 467, 470, 482, 484, 493, 497, 500, 508, 516, 525, 535, 563, 564, 580, 588, 611, 675, 683, 689, 706, 713, 725, 754], "ζ = 3/2": [20, 57, 76, 102, 103, 107, 111, 116, 125, 126, 134, 138, 151, 162, 166, 181, 218, 225, 229, 234, 242, 251, 254, 259, 270, 276, 277, 291, 294, 296, 304, 310, 313, 330, 331, 338, 344, 353, 356, 364, 373, 376, 377, 386, 397, 399, 402, 414, 424, 430, 435, 455, 467, 477, 479, 488, 491, 499, 504, 516, 526, 538, 544, 557, 561, 582, 600, 624, 666, 683, 688, 695, 718, 718, 741]}, "(ζ, ζ, 0)": {"ζ = 0": [-57, 0, 0, 0, 90, 116, 117, 120, 138, 138, 141, 159, 159, 171, 178, 181, 181, 200, 204, 218, 234, 234, 259, 261, 269, 276, 276, 292, 315, 315, 319, 329, 329, 331, 333, 333, 341, 352, 362, 363, 366, 389, 389, 402, 402, 408, 410, 420, 437, 450, 453, 462, 467, 468, 468, 478, 488, 488, 493, 498, 516, 522, 549, 557, 574, 574, 578, 598, 661, 670, 687, 707, 723, 723, 763], "ζ = 1/3*": [48, 56, 75, 91, 106, 113, 118, 120, 123, 129, 138, 141, 146, 149, 163, 192, 201, 221, 225, 236, 246, 251, 261, 266, 276, 282, 285, 291, 299, 303, 305, 311, 316, 317, 328, 329, 336, 347, 351, 363, 369, 373, 385, 389, 397, 401, 408, 411, 425, 428, 442, 453, 466, 475, 477, 482, 485, 488, 508, 513, 522, 531, 552, 567, 568, 586, 615, 618, 653, 677, 697, 699, 711, 712, 744], "ζ = 1/2": [20, 57, 76, 102, 103, 107, 111, 116, 125, 126, 134, 138, 151, 162, 166, 181, 218, 225, 229, 234, 242, 251, 254, 259, 270, 276, 277, 291, 294, 296, 304, 310, 313, 330, 331, 338, 344, 353, 356, 364, 373, 376, 377, 386, 397, 399, 402, 414, 424, 430, 435, 455, 467, 477, 479, 488, 491, 499, 504, 516, 526, 538, 544, 557, 561, 582, 600, 624, 666, 683, 688, 695, 718, 718, 741]}, "(0, 0, ζ)": {"ζ = 0": [0, 0, 0, 90, 90, 103, 117, 117, 120, 138, 138, 159, 159, 171, 181, 181, 186, 200, 200, 234, 234, 259, 259, 261, 273, 276, 276, 292, 314, 315, 315, 329, 329, 331, 331, 333, 333, 349, 352, 366, 366, 389, 389, 402, 402, 410, 410, 420, 437, 444, 461, 467, 467, 468, 468, 476, 488, 488, 498, 498, 514, 522, 549, 574, 574, 578, 578, 598, 660, 687, 687, 723, 723, 744, 763], "ζ = 3/4*": [41, 41, 82, 82, 82, 111, 111, 112, 119, 137, 137, 158, 158, 165, 179, 179, 190, 199, 199, 232, 232, 254, 255, 272, 272, 280, 280, 289, 312, 313, 313, 326, 326, 326, 327, 335, 335, 347, 362, 362, 363, 389, 389, 404, 404, 420, 420, 420, 434, 450, 464, 464, 468, 470, 470, 480, 483, 483, 495, 495, 514, 523, 538, 575, 575, 578, 578, 598, 667, 687, 687, 723, 723, 730, 772], "ζ = 3/2": [48, 48, 91, 91, 92, 92, 108, 116, 134, 134, 151, 159, 159, 159, 183, 183, 183, 194, 194, 223, 234, 234, 251, 280, 280, 287, 287, 294, 306, 306, 310, 323, 327, 327, 328, 328, 328, 355, 359, 375, 375, 376, 376, 406, 406, 420, 432, 433, 433, 452, 458, 458, 468, 468, 472, 484, 484, 489, 489, 497, 514, 519, 525, 575, 575, 578, 578, 598, 675, 687, 687, 719, 723, 723, 778]}}, "density_of_states": {"bin_width_cm-1": 40, "percent_of_modes": [1, 3, 7, 7, 4, 6, 7, 9, 9, 7, 7, 6, 8, 4, 4, 2, 2, 5, 2, 0], "percent_imaginary": 0.3}, "mean_frequency_cm-1": null, "zero_point_energy_meV_per_atom": null, "vibrational_entropy_J_per_K_mol_atoms": null, "isochoric_heat_capacity_J_per_K_mol_atoms": null}, "ground_state": {"method": "r²SCAN", "program": "our DFT code", "energy_above_hull_meV_per_atom": 146, "magnetic_order": "none"}, "notes_on_the_results": {"notes": ["There are imaginary modes at 2 of the 4 wavevectors that were calculated. The lowest calculated mode is 57i cm⁻¹ at Γ. It has 73% of its kinetic energy on Ti, 17% on O and 10% on Ba. Ti moves furthest. So the crystal would distort at 0 K, unless zero-point motion prevents it. Heat can make such a structure stable, which harmonic phonons can't show.", "The optical frequencies at Γ are without the shift of the longitudinal modes, which takes none above the highest.", "The sums over the modes don't count as values, since they need every mode to be real. With every imaginary mode, which is 0.3% of all, taken as a real one of the same size, the sums over the zone give a mean frequency of 361 cm⁻¹, a zero-point energy of 67.2 meV per atom, and at 298 K an entropy of 18.7 and a heat capacity of 19.0 J/(K·mol of atoms). The lowest gap in the spectrum runs from 624 to 653 cm⁻¹."]}, "run_times": {"this_property": ["Our DFT code, r²SCAN single point, 118 runs: from 8 s (25 atoms, 128 k-points) to 95 s (50 atoms, 64 k-points) on 16 vCPUs (AMD EPYC), summing to 1.7 h.", "Our DFT code, r²SCAN DFPT permittivity and Born charges with their ground state (25 atoms, 81 k-points, further k-points of its own for the field's response): 18 s on 16 vCPUs (AMD EPYC).", "phonopy, phonon spectrum and thermal properties from given force constants (25 atoms): 16 s on 4 vCPUs (AMD EPYC).", "phonopy, phonon density of states from given force constants (25 atoms): 8 s on 4 vCPUs (AMD EPYC).", "phonopy, phonon dispersion from given force constants (25 atoms): 2 s on 4 vCPUs (AMD EPYC).", "Together these used 28 vCPU-hours."]}}